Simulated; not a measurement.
{"formula": "Mn8Ge2B3", "space_group": "Pmmn", "property": "orbital make-up of the electronic states", "method": {"name": "r²SCAN, with Löwdin's projections of the states", "program": "our DFT code", "known_error": "In our tests on 61 crystals, our DFT code and VASP agreed within 0.05 eV on a centre and 1 point on a share nine times in ten, but another choice of orbitals often changes a share by 10 to 60% of itself, and typically moves a centre by 0.1 eV, or by 0.3 for an early metal's d and 0.7 for a metal's p."}, "notes": ["Our DFT code projects the states on free atoms' orbitals, made orthogonal by Löwdin's method, and our own script averages over energy, so counts and shares are approximate.", "A shell's centre is the mean energy of the middle 80% of its filled states, over all its element's atoms, and its marks are the means around their 10% and 90% points. Its count includes its share of the bonds, so a formally empty shell has one too.", "Energies are from the Fermi level, and states are counted down to −12 eV, or −17 for Ge 4s, Ge 4p and B 2p. A shell may have gaps between its marks, so its centre is a mean and needn't be a level. Weight in a distant band can pull a mark far out, and the centre too.", "Densities of states are of both spins, and are converged to about 5%, except beside narrow peaks and in dips. Those at the Fermi level are averaged over about 0.1 eV, so beside a steep edge they take in its tail.", "The rest of the states lies in shells that aren't named, such as most elements' outer s, or in no orbital, as between the atoms. Most metals' empty p shells aren't projected on, so their neighbours' counts and shares take in part of that weight.", "The remaining notes are on the crystal's structure and ground state.", "A non-collinear magnetic order, of which none was calculated, may be lower.", "r²SCAN can give a metal moments that are too large, or that the real one lacks, and can choose the wrong order.", "r²SCAN's large moments on Mn made several metals' volumes over 5% too large in our tests."], "caution": "The crystal's structure or ground state is in some doubt; see the notes after the results.", "structure": {"origin_choice": 2, "cell": {"a": 3.013, "b": 15.412, "c": 6.463}, "sites": [["Mn", "2a", 0.25, 0.25, 0.0812], ["Mn", "2b", 0.25, 0.75, 0.2885], ["Mn", "4e", 0.25, 0.0319, 0.2099], ["Mn", "4e", 0.25, 0.1065, 0.6416], ["Mn", "4e", 0.25, 0.6647, 0.6536], ["Ge", "4e", 0.25, 0.622, 0.0398], ["B", "2a", 0.25, 0.25, 0.4761], ["B", "4e", 0.25, 0.5299, 0.5308]], "relaxed_in": "r²SCAN", "starting_structure": "a guess, made by putting other elements into another crystal's structure, and relaxing or resizing it with learned potentials"}, "values": {"filled_shells": {"Mn 3d": {"electrons_per_atom": 5.7, "centre_eV": -2.64, "lower_mark_eV": -4.9, "upper_mark_eV": -0.8}, "Ge 4s": {"electrons_per_atom": 1.5, "centre_eV": -9.66, "lower_mark_eV": -11.4, "upper_mark_eV": -4.9}, "Ge 4p": {"electrons_per_atom": 3.3, "centre_eV": -4.0, "lower_mark_eV": -6.9, "upper_mark_eV": -1.2}, "B 2p": {"electrons_per_atom": 2.8, "centre_eV": -4.46, "lower_mark_eV": -8.3, "upper_mark_eV": -1.5}}, "states_at_the_fermi_level_per_eV_per_atom": 0.32, "mean_states_per_eV_per_atom_in_ranges_from_the_fermi_level": {"−1.5 to 0 eV": 0.73, "−0.3 to 0 eV": 0.34, "0 to 0.3 eV": 0.42, "0 to 1.5 eV": 0.56}, "shares_at_the_fermi_level_percent": {"Mn 3d": 77, "Ge 4p": 8, "B 2p": 6, "Ge 4s": 1, "the rest": 8}, "states_at_the_fermi_level_per_eV_per_atom_of_its_element": {"Mn 3d": 0.39, "Ge 4s": 0.018, "Ge 4p": 0.16, "B 2p": 0.083}}, "ground_state": {"method": "r²SCAN", "program": "our DFT code", "energy_above_hull_meV_per_atom": 47, "magnetic_order": "antiferromagnetic"}, "notes_on_the_results": {"notes": ["Within 1.5 eV of the Fermi level the density of states, per eV and atom and averaged over about 0.1 eV, is highest (1.06) at −1.15 eV. Within 1.5 eV of the Fermi level it is lowest (0.29) at −0.10 eV.", "The remaining notes are on the crystal's structure and ground state.", "Against the structure on which the magnetic orders were first compared, the lowest one's relaxation strains the crystal by up to 2.4% and shifts atoms by up to 0.11 Å."]}, "run_times": {"this_property": ["Our DFT code, r²SCAN single point with density of states (52 atoms, 108 k-points, 550-point k-mesh for the density of states, spin-polarised): 6.1 min on 16 vCPUs (AMD EPYC)."]}}